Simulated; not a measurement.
{"material": "R-3c GaBO₃(10-14) on F-43m BAs(110)", "family": "junctions of semiconductors and insulators", "design": {"substrate": "BAs", "film": "GaBO3", "fit": 1}, "method": "One abrupt interface between two stoichiometric slabs in vacuum, at 0 K, with the film strained to the substrate. Indices are on the axes of each space group's standard setting. Each crystal was relaxed beforehand in r²SCAN+rVV10 in VASP. The learned potential PET-MAD ranked its faces and endings, and with D3 chose the arrangement, and but for magnetic metals and some other magnets set the film's thinning and inner displacements and each slab's far face, which DFT holds as they are. r²SCAN+rVV10 in our DFT code (PAW, 480 eV, dipole correction) relaxed up to 6 Å on each side of the interface, and the same atoms of each slab alone, for up to three pairs of endings. The values are those of the pair with the highest work of separation less the cost of its two cuts, which is the potential's less what the bare slabs gain in DFT. Band edges are those of the unstrained bulk crystals in HSE06, plus any spin–orbit shift from r²SCAN in VASP, lined up by the atoms' potentials in each slab's middle, and followed to the interface along any field there.", "check_against_measurements": {"summary": "The valence offsets were compared with published measurements on 103 pairs, whatever face was measured, and the conduction offsets on 40, many of them derived from measured gaps. They were 0.91 and 0.93 eV off (root mean square). Half of the valence offsets were within 0.38 eV, but 19 missed by over 1 eV, and the worst by 3.9 eV. Sorted afterwards, those with a face that is said to be made neutral by a partly filled plane, or with a warning of a field, did no better than predicting no change, and those with a gap of over 6 eV were about 1.2 eV off. The work and the dipole are unchecked. About a fifth of the library was added after this comparison: most of its magnets, ordered alloys and semimetals, every crystal of over 24 atoms, and those with Pr, Nd or a noble gas.", "properties": {"valence offset": {"bar": "missed, with a mean error in a change of 0.92 eV, against a bar of 0.35 and 1.76 for predicting no change", "least_change_taken_as_resolved": "0.95 eV"}, "conduction offset": {"bar": "missed, with a mean error in a change of 0.70 eV, against a bar of 0.35 and 1.42 for predicting no change", "least_change_taken_as_resolved": "0.95 eV"}}}, "known_limit": "Our DFT code often warns that a k-mesh, which is shifted off Γ, lacks the crystal's symmetry. For 107 bulk crystals with that warning, the HSE06 gaps were within 0.1 eV of VASP's. Its effect on the slabs is untested.", "warnings": ["Nothing tests how far the two crystals would react in time, or whether this interface could be grown. Other faces, endings or oxygen contents can give very different values."], "substrate": {"formula": "BAs", "space_group": "F-43m", "lattice_lengths_A": [4.78, 4.78, 4.78], "face": "(110)", "cells_in_the_ending": 1, "outer_planes_before_relaxing": "BAs, BAs at 1.7 Å", "on_the_relaxed_bare_face": "each element's outermost atom lies at a depth of 0.0 Å for As and 0.5 Å for B", "hse06_gap_eV": 1.75, "r2scan_rvv10_gap_without_spin_orbit_coupling_eV": 1.34, "spin_orbit_coupling_included": true, "bare_ionisation_energy_eV": 5.45, "bare_electron_affinity_eV": 3.69}, "film": {"formula": "GaBO3", "space_group": "R-3c", "lattice_lengths_A": [4.572, 4.572, 14.143], "face": "(10-14)", "cells_in_the_ending": 1, "outer_planes_before_relaxing": "O₂, Ga₂B₂O₂ at 0.8 Å, O₂ at 1.6 Å, O₂ at 2.6 Å", "on_the_relaxed_bare_face": "each element's outermost atom lies at a depth of 0.0 Å for O, 0.7 Å for B and 0.9 Å for Ga", "note": "The lattice lengths are the unstrained crystal's, and the bare levels the strained film's.", "hse06_gap_eV": 6.31, "r2scan_rvv10_gap_without_spin_orbit_coupling_eV": 5.06, "spin_orbit_coupling_included": true, "bare_ionisation_energy_eV": 9.45, "bare_electron_affinity_eV": 3.14}, "fit": "1 cell of GaBO₃(10-14) on 2 of BAs(110), with [1-210] along [001], in 32.3 Å² and 126 atoms; the film is strained by +4.6% and −4.5% in the plane and +0.5% along its normal", "values": {"valence_offset_eV": -4.23, "conduction_offset_eV": 0.32, "work_of_separation_J_per_m2": 1.83, "shortest_distance_across_A": 1.43, "interface_dipole_eV": -0.22, "alignment": "straddling (type I), with the lower conduction edge in BAs and the higher valence edge in BAs"}, "standard_errors": {}, "definitions": {"valence_offset_eV": "The film's valence edge less the substrate's.", "conduction_offset_eV": "The film's conduction edge less the substrate's.", "work_of_separation_J_per_m2": "The energy to part the interface into two relaxed slabs, with the film still strained.", "shortest_distance_across_A": "The shortest distance between an atom of the substrate and one of the film.", "interface_dipole_eV": "How far joining raises the film's levels against the substrate's, from where a common vacuum level puts them."}, "search": ["the learned potential PET-MAD, with D3's dispersion, relaxed 32 placings, and has a work of separation of 1.95 J/m² for this one", "BAs ends, before relaxing and in one cell of its face, in BAs, BAs at 1.7 Å", "GaBO₃ ends, before relaxing and in one cell of its face, in O₂, Ga₂B₂O₂ at 0.8 Å, O₂ at 1.6 Å, O₂ at 2.6 Å"], "other_endings": [], "bonding": "shortest distance across 1.43 Å (O–B, the film's atom first); contacts within 1.17 times their covalent radii and 0.7 Å of both atoms' shortest: O–B 6.2 per nm² at 1.43–1.47 Å, Ga–As 6.2 per nm² at 2.49–2.50 Å", "structure": {"cell_A": [[0.0, 4.78, 0.0], [-6.761, 0.0, 0.0], [0.0, 0.0, 56.0]], "symbols": "B As B As B As B As B As B As B As B As B As B As B As B As B As B As B As B As B As B As B As B As B As B As B As B As B As B As B As B As O O Ga Ga B B O O O O O O Ga Ga B B O O O O O O Ga Ga B B O O O O O O Ga Ga B B O O O O O O Ga Ga B B O O O O O O Ga Ga B B O O O O O O Ga Ga B B O O O O", "substrate_atoms": 56, "positions_from_the_learned_potential_A": [[-1.69, 2.12, 7.91], [-3.38, 1.12, 7.38], [-3.38, 4.78, 9.21], [-1.69, 3.61, 9.22], [-1.69, 2.38, 10.92], [-3.38, 1.19, 10.91], [-3.38, 0.0, 12.6], [-1.69, 3.59, 12.6], [-1.69, 2.39, 14.29], [-3.38, 1.2, 14.29], [-3.38, 0.0, 15.98], [-1.69, 3.59, 15.98], [-1.69, 2.39, 17.67], [-3.38, 1.2, 17.67], [-3.38, 4.78, 19.36], [-1.69, 3.59, 19.36], [-1.69, 2.39, 21.05], [-3.38, 1.2, 21.05], [-3.38, 0.0, 22.74], [-1.69, 3.59, 22.74], [-1.69, 2.39, 24.43], [-3.38, 1.2, 24.43], [-3.39, 0.01, 26.13], [-1.7, 3.59, 26.11], [-1.68, 2.35, 27.78], [-3.38, 1.2, 27.81], [-3.35, 4.69, 29.45], [-1.67, 3.53, 29.43], [-5.07, 2.12, 7.91], [-0.0, 1.12, 7.38], [-0.0, 4.78, 9.21], [-5.07, 3.61, 9.22], [-5.07, 2.38, 10.92], [-6.76, 1.19, 10.91], [0.0, 0.0, 12.6], [-5.07, 3.59, 12.6], [-5.07, 2.39, 14.29], [0.0, 1.2, 14.29], [0.0, 0.0, 15.98], [-5.07, 3.59, 15.98], [-5.07, 2.39, 17.67], [0.0, 1.2, 17.67], [0.0, 4.78, 19.36], [-5.07, 3.59, 19.36], [-5.07, 2.39, 21.05], [0.0, 1.2, 21.05], [0.0, 0.0, 22.74], [-5.07, 3.59, 22.74], [-5.07, 2.39, 24.43], [0.0, 1.2, 24.43], [-6.76, 4.77, 26.09], [-5.06, 3.59, 26.13], [-5.08, 2.37, 27.84], [-0.0, 1.19, 27.72], [-0.02, 0.07, 29.41], [-5.12, 3.62, 29.5], [-1.12, 0.04, 48.62], [-4.51, 1.72, 48.62], [-5.31, 3.17, 47.71], [-1.93, 3.36, 47.71], [-3.67, 0.94, 47.91], [-0.29, 0.81, 47.91], [-3.68, 4.29, 47.97], [-0.3, 2.24, 47.97], [-2.77, 1.59, 47.03], [-6.15, 0.17, 47.03], [-5.05, 2.56, 45.91], [-1.67, 3.97, 45.91], [-2.51, 0.9, 45.17], [-5.89, 0.86, 45.17], [-0.81, 3.25, 45.12], [-4.19, 3.28, 45.12], [-0.81, 1.86, 45.17], [-4.19, 4.67, 45.17], [-6.71, 3.96, 44.32], [-3.33, 2.58, 44.32], [-2.21, 0.18, 43.31], [-5.59, 1.57, 43.31], [-6.44, 3.27, 42.49], [-3.06, 3.27, 42.49], [-4.74, 0.86, 42.5], [-1.36, 0.9, 42.5], [-4.75, 4.25, 42.5], [-1.37, 2.29, 42.5], [-3.9, 1.57, 41.67], [-0.52, 0.2, 41.67], [-6.15, 2.57, 40.66], [-2.77, 3.96, 40.66], [-3.62, 0.88, 39.84], [-0.24, 0.88, 39.84], [-1.92, 3.25, 39.85], [-5.3, 3.29, 39.85], [-1.93, 1.86, 39.85], [-5.31, 4.68, 39.85], [-1.08, 3.96, 39.02], [-4.46, 2.59, 39.02], [-3.33, 0.18, 38.01], [-6.71, 1.57, 38.01], [-0.8, 3.27, 37.19], [-4.18, 3.27, 37.19], [-5.86, 0.86, 37.2], [-2.48, 0.9, 37.2], [-5.87, 4.25, 37.19], [-2.49, 2.29, 37.2], [-5.02, 1.57, 36.37], [-1.64, 0.2, 36.37], [-0.52, 2.58, 35.32], [-3.89, 3.96, 35.32], [-4.72, 0.89, 34.59], [-1.34, 0.86, 34.57], [-3.04, 3.25, 34.51], [-6.42, 3.29, 34.53], [-3.02, 1.85, 34.52], [-6.4, 4.68, 34.55], [-2.23, 3.96, 33.65], [-5.58, 2.58, 33.7], [-4.53, 0.31, 32.61], [-1.04, 1.47, 32.63], [-1.81, 3.06, 31.89], [-5.21, 3.41, 31.97], [-0.43, 0.64, 31.74], [-3.76, 1.06, 31.78], [-0.23, 4.11, 32.08], [-3.59, 2.39, 32.03], [-0.07, 1.04, 30.51], [-3.1, 0.57, 30.72]], "relaxed_positions_A": [[-1.69, 2.12, 7.91], [-3.38, 1.12, 7.38], [-3.38, 4.78, 9.21], [-1.69, 3.61, 9.22], [-1.69, 2.38, 10.92], [-3.38, 1.19, 10.91], [-3.38, 0.0, 12.6], [-1.69, 3.59, 12.6], [-1.69, 2.39, 14.29], [-3.38, 1.2, 14.29], [-3.38, 0.0, 15.98], [-1.69, 3.59, 15.98], [-1.69, 2.39, 17.67], [-3.38, 1.2, 17.67], [-3.38, 4.78, 19.36], [-1.69, 3.59, 19.36], [-1.69, 2.39, 21.05], [-3.38, 1.2, 21.05], [-3.38, 0.0, 22.74], [-1.69, 3.59, 22.74], [-1.69, 2.39, 24.43], [-3.38, 1.2, 24.43], [-3.39, 0.01, 26.11], [-1.7, 3.59, 26.12], [-1.69, 2.37, 27.8], [-3.39, 1.2, 27.79], [-3.36, 4.74, 29.46], [-1.68, 3.58, 29.46], [-5.07, 2.12, 7.91], [-0.0, 1.12, 7.38], [-0.0, 4.78, 9.21], [-5.07, 3.61, 9.22], [-5.07, 2.38, 10.92], [-6.76, 1.19, 10.91], [0.0, 0.0, 12.6], [-5.07, 3.59, 12.6], [-5.07, 2.39, 14.29], [0.0, 1.2, 14.29], [0.0, 0.0, 15.98], [-5.07, 3.59, 15.98], [-5.07, 2.39, 17.67], [0.0, 1.2, 17.67], [0.0, 4.78, 19.36], [-5.07, 3.59, 19.36], [-5.07, 2.39, 21.05], [0.0, 1.2, 21.05], [0.0, 0.0, 22.74], [-5.07, 3.59, 22.74], [-5.07, 2.39, 24.43], [0.0, 1.2, 24.43], [-6.76, 4.77, 26.1], [-5.07, 3.59, 26.13], [-5.08, 2.38, 27.83], [-0.0, 1.2, 27.75], [-0.02, 0.09, 29.45], [-5.1, 3.63, 29.51], [-1.08, 0.02, 48.67], [-4.46, 1.7, 48.67], [-5.26, 3.16, 47.76], [-1.88, 3.35, 47.76], [-3.62, 0.93, 47.96], [-0.24, 0.8, 47.96], [-3.63, 4.28, 48.02], [-0.25, 2.23, 48.02], [-2.72, 1.58, 47.08], [-6.11, 0.15, 47.08], [-5.01, 2.55, 45.96], [-1.63, 3.96, 45.96], [-2.46, 0.88, 45.22], [-5.84, 0.84, 45.22], [-0.76, 3.24, 45.17], [-4.14, 3.27, 45.17], [-0.76, 1.85, 45.22], [-4.14, 4.66, 45.22], [-6.67, 3.95, 44.37], [-3.29, 2.56, 44.37], [-2.17, 0.17, 43.36], [-5.55, 1.56, 43.37], [-6.39, 3.26, 42.54], [-3.01, 3.26, 42.54], [-4.7, 0.85, 42.55], [-1.32, 0.88, 42.55], [-4.71, 4.24, 42.55], [-1.32, 2.28, 42.55], [-3.85, 1.55, 41.72], [-0.48, 0.18, 41.72], [-6.11, 2.56, 40.71], [-2.72, 3.95, 40.71], [-3.57, 0.87, 39.89], [-0.19, 0.87, 39.89], [-1.88, 3.24, 39.9], [-5.26, 3.27, 39.9], [-1.89, 1.85, 39.9], [-5.26, 4.67, 39.9], [-1.03, 3.94, 39.07], [-4.42, 2.57, 39.07], [-3.29, 0.17, 38.06], [-6.66, 1.56, 38.06], [-0.75, 3.26, 37.24], [-4.13, 3.26, 37.24], [-5.82, 0.85, 37.25], [-2.44, 0.88, 37.25], [-5.83, 4.24, 37.24], [-2.44, 2.28, 37.25], [-4.97, 1.55, 36.42], [-1.6, 0.18, 36.42], [-0.48, 2.57, 35.4], [-3.86, 3.95, 35.39], [-4.69, 0.9, 34.59], [-1.32, 0.83, 34.58], [-3.0, 3.24, 34.58], [-6.38, 3.28, 34.59], [-2.98, 1.84, 34.62], [-6.36, 4.68, 34.62], [-2.17, 3.95, 33.75], [-5.55, 2.57, 33.77], [-4.47, 0.3, 32.66], [-1.03, 1.46, 32.68], [-1.77, 3.04, 31.9], [-5.17, 3.4, 31.99], [-0.39, 0.62, 31.8], [-3.75, 1.1, 31.81], [-0.19, 4.1, 32.15], [-3.55, 2.41, 32.17], [-0.05, 1.05, 30.56], [-3.19, 0.73, 30.66]], "largest_force_eV_per_A": 0.051}, "run_times": ["structure search with the learned potential PET-MAD and D3 (126 atoms): 499 s on 16 vCPUs (AMD EPYC).", "r²SCAN+rVV10 potentials and edges of a bulk crystal in our DFT code, 2 runs (2 to 10 atoms): 4 s each on 16 vCPUs (AMD EPYC).", "HSE06 band edges of a bulk crystal in our DFT code, 2 runs (2 to 10 atoms): 8 to 15 s each on 16 vCPUs (Intel Xeon).", "r²SCAN+rVV10 relaxation of a slab in our DFT code, 3 runs (56 to 126 atoms): 68 to 742 s each on 16 vCPUs (AMD EPYC).", "r²SCAN+rVV10 single point of a slab in our DFT code, 3 runs (56 to 126 atoms): 39 to 119 s each on 16 vCPUs (AMD EPYC)."]}